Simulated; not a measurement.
{"formula": "GdFe2AsN", "space_group": "Cmcm", "property": "magnetic ground state among collinear orders", "method": {"name": "r²SCAN", "program": "dft", "known_error": "On metals of V to Ni other than oxides and halides in our tests, it told rightly whether a magnet has a net moment or is an antiferromagnet in 82 of 96, made strong magnets' net moments 14% too large on average, and gave moments to 13 of 22 that have no magnetic order. Its competing phases and elements may have used any of our builds. Put on one zero, their energies agreed within 0.13 meV per atom in nine of ten, but about one magnetic run in fifty ended in another state."}, "notes": ["The moments are spins alone, and a site's is that within a sphere whose radius is about 0.4 of its atom's shortest bond.", "Plain r²SCAN's moments in the antiferromagnetic metals that we tested were about right where the measured ones are large, but 1 to 2 μB too high where those are about 2 μB or less. Plain r²SCAN also gives moments, small or large, to many metals that have no magnetic order."], "caution": "Some of these results are doubtful; see the notes after them.", "values": {"magnetic_order": "antiferromagnetic", "kind_of_order_is_decided_in_this_method": true, "net_moment_μB_per_formula_unit": 0.0, "site_moments_μB": {"Gd": [6.94, -6.94], "Fe": [2.45, -2.45, 2.42, -2.42]}, "list_of_orders": [{"order": "the ground state's order (spins opposed in all of the Fe–Fe pairs at 2.85 Å, all at 3.85 Å, all of the Gd–Gd pairs at 3.69 Å and half of the Fe–Gd pairs at 3.20 Å)", "energy_meV_per_magnetic_atom": -93}, {"order": "spins opposed in all of the Fe–Fe pairs at 2.85 Å, none at 3.85 Å, all of the Gd–Gd pairs at 3.69 Å and half of the Fe–Gd pairs at 3.20 Å", "energy_meV_per_magnetic_atom": -83}, {"order": "spins opposed in all of the Fe–Fe pairs at 2.85 Å, none at 3.85 Å, none of the Gd–Gd pairs at 3.69 Å and half of the Fe–Gd pairs at 3.20 Å", "energy_meV_per_magnetic_atom": -83}, {"order": "Fe opposed to Gd (spins opposed in none of the Fe–Fe pairs at 2.85 Å, none at 3.85 Å, none of the Gd–Gd pairs at 3.69 Å and all of the Fe–Gd pairs at 3.20 Å)", "energy_meV_per_magnetic_atom": -54}, {"order": "parallel spins", "energy_meV_per_magnetic_atom": 0}]}, "structure": {"cell": {"a": 3.578, "b": 11.017, "c": 7.257}, "sites": [["Gd", "4c", 0, 0.4643, 0.25], ["Fe", "8f", 0, 0.1687, 0.0447], ["As", "4c", 0, 0.7346, 0.25], ["N", "4a", 0, 0, 0]], "relaxed_in": "r²SCAN", "starting_structure": "a guess, made by putting other elements into another crystal's structure, and relaxing or resizing it with learned potentials"}, "ground_state": {"method": "r²SCAN", "program": "dft", "energy_above_hull_meV_per_atom": 1}, "notes_on_the_results": {"notes": ["By their coarse meshes of k-points, the list's energies can be several meV off.", "Fe spins are parallel out to 2.61 Å, and opposed in all of the Fe–Fe pairs at 2.98 Å and in none at 3.58 Å. Gd spins are parallel out to 3.58 Å, and opposed in all of the Gd–Gd pairs at 3.71 Å and in all at 5.16 Å. The pairs of Fe spins that N bridges at over 140° are Fe–N–Fe at 3.77 Å (180°), all opposed.", "This is the lowest state found from 24 collinear starts. The list's distances and energies, per Gd or Fe atom, are from rougher runs with fewer k-points, on the structure relaxed from parallel spins. With the two compared states relaxed and with the full k-points, this state lies 111 meV per Gd or Fe atom below parallel spins. The list leaves out further states, from −39 up."]}}